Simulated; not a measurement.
{"series": "The (10-10) films of MoP (WC type) whose faces are the two unlike sides of one cut, with the upper ending in P", "what_changes": "the thickness", "about": "These values are gathered from the members' own records, and the series may have further members that aren't given here. A pair of members is compared in the methods that have both. The methods disagree on it if two put it in opposite orders, each by more than any stated margin, and it's otherwise too close to tell if one is within that margin. Signs are counted likewise. A percentage is null where the mean size is within the margin. Agreement between methods doesn't show that they're right.", "quantities": [{"quantity": "the ballistic conductance per area along [0001], in 1/(fΩ m²)", "methods_and_checks": ["Plane-wave DFT in VASP, for perfect, free-standing cuts through the crystal, relaxed in r²SCAN in their shortest repeat, and scaled to each other method's lattice. PBEsol+SOC has spin–orbit coupling. Sizes are nominal. The ballistic conductance counts the open channels at 300 K, and isn't a resistivity. It hasn't been checked against measurements."], "members": [{"member": "0.56 nm, of Mo2P2", "r²SCAN": 0.557, "PBEsol": 0.679, "RPBE": 0.586, "PBEsol+SOC": 0.681}, {"member": "0.84 nm, of Mo3P3", "r²SCAN": 0.746, "PBEsol": 0.817, "RPBE": 0.766, "PBEsol+SOC": 0.803}, {"member": "1.12 nm, of Mo4P4", "r²SCAN": 0.559, "PBEsol": 0.603, "RPBE": 0.581, "PBEsol+SOC": 0.596}, {"member": "1.68 nm, of Mo6P6", "r²SCAN": 0.531, "PBEsol": 0.549, "RPBE": 0.527, "PBEsol+SOC": 0.547}, {"member": "3.08 nm, of Mo11P11", "r²SCAN": 0.566, "PBEsol": 0.582, "RPBE": 0.566, "PBEsol+SOC": 0.576}], "agreement": {"margin": 0.02, "all methods": {"on_each_member's_sign": {"agree": 5, "disagree": 0}, "on_each_pair's_order": {"agree": 7, "disagree": 0, "too_close_to_tell": 3}}, "PBEsol against r²SCAN": {"on_each_member's_sign": {"agree": 5, "disagree": 0}, "on_each_pair's_order": {"agree": 7, "disagree": 0, "too_close_to_tell": 3}, "mean_difference": 0.0542, "mean_absolute_difference_as_percent_of_the_mean_size": 9.2, "mean_absolute_difference_in_changes_between_members_as_percent_of_their_mean_size": 60.4}, "RPBE against r²SCAN": {"on_each_member's_sign": {"agree": 5, "disagree": 0}, "on_each_pair's_order": {"agree": 7, "disagree": 0, "too_close_to_tell": 3}, "mean_difference": 0.0134, "mean_absolute_difference_as_percent_of_the_mean_size": 2.5, "mean_absolute_difference_in_changes_between_members_as_percent_of_their_mean_size": 20.0}, "PBEsol+SOC against r²SCAN": {"on_each_member's_sign": {"agree": 5, "disagree": 0}, "on_each_pair's_order": {"agree": 7, "disagree": 0, "too_close_to_tell": 3}, "mean_difference": 0.0488, "mean_absolute_difference_as_percent_of_the_mean_size": 8.2, "mean_absolute_difference_in_changes_between_members_as_percent_of_their_mean_size": 61.3}}}, {"quantity": "the ballistic conductance per area along [1-210], in 1/(fΩ m²)", "methods_and_checks": ["Plane-wave DFT in VASP, for perfect, free-standing cuts through the crystal, relaxed in r²SCAN in their shortest repeat, and scaled to each other method's lattice. PBEsol+SOC has spin–orbit coupling. Sizes are nominal. The ballistic conductance counts the open channels at 300 K, and isn't a resistivity. It hasn't been checked against measurements."], "members": [{"member": "0.56 nm, of Mo2P2", "r²SCAN": 0.458, "PBEsol": 0.544, "RPBE": 0.484, "PBEsol+SOC": 0.542}, {"member": "0.84 nm, of Mo3P3", "r²SCAN": 0.701, "PBEsol": 0.732, "RPBE": 0.695, "PBEsol+SOC": 0.727}, {"member": "1.12 nm, of Mo4P4", "r²SCAN": 0.544, "PBEsol": 0.57, "RPBE": 0.548, "PBEsol+SOC": 0.565}, {"member": "1.68 nm, of Mo6P6", "r²SCAN": 0.525, "PBEsol": 0.544, "RPBE": 0.527, "PBEsol+SOC": 0.54}, {"member": "3.08 nm, of Mo11P11", "r²SCAN": 0.524, "PBEsol": 0.55, "RPBE": 0.529, "PBEsol+SOC": 0.543}], "agreement": {"margin": 0.02, "all methods": {"on_each_member's_sign": {"agree": 5, "disagree": 0}, "on_each_pair's_order": {"agree": 5, "disagree": 0, "too_close_to_tell": 5}}, "PBEsol against r²SCAN": {"on_each_member's_sign": {"agree": 5, "disagree": 0}, "on_each_pair's_order": {"agree": 5, "disagree": 0, "too_close_to_tell": 5}, "mean_difference": 0.0376, "mean_absolute_difference_as_percent_of_the_mean_size": 6.8, "mean_absolute_difference_in_changes_between_members_as_percent_of_their_mean_size": 27.5}, "RPBE against r²SCAN": {"on_each_member's_sign": {"agree": 5, "disagree": 0}, "on_each_pair's_order": {"agree": 7, "disagree": 0, "too_close_to_tell": 3}, "mean_difference": 0.0062, "mean_absolute_difference_as_percent_of_the_mean_size": 1.6, "mean_absolute_difference_in_changes_between_members_as_percent_of_their_mean_size": 13.2}, "PBEsol+SOC against r²SCAN": {"on_each_member's_sign": {"agree": 5, "disagree": 0}, "on_each_pair's_order": {"agree": 5, "disagree": 0, "too_close_to_tell": 5}, "mean_difference": 0.033, "mean_absolute_difference_as_percent_of_the_mean_size": 6.0, "mean_absolute_difference_in_changes_between_members_as_percent_of_their_mean_size": 28.7}}}, {"quantity": "the excess energy over the bulk and any surplus element, for the nominal surface, as a mean of both faces, in J/m²", "methods_and_checks": ["Plane-wave DFT in VASP, for perfect, free-standing cuts through the crystal, relaxed in r²SCAN in their shortest repeat, and scaled to each other method's lattice. PBEsol+SOC has spin–orbit coupling. Sizes are nominal. The ballistic conductance counts the open channels at 300 K, and isn't a resistivity. It hasn't been checked against measurements."], "members": [{"member": "0.56 nm, of Mo2P2", "r²SCAN": 2.23, "PBEsol": 2.39, "RPBE": 1.89}, {"member": "0.84 nm, of Mo3P3", "r²SCAN": 2.31, "PBEsol": 2.46, "RPBE": 1.96}, {"member": "1.12 nm, of Mo4P4", "r²SCAN": 2.28, "PBEsol": 2.43, "RPBE": 1.93}, {"member": "1.68 nm, of Mo6P6", "r²SCAN": 2.28, "PBEsol": 2.43, "RPBE": 1.93}, {"member": "3.08 nm, of Mo11P11", "r²SCAN": 2.28, "PBEsol": 2.43, "RPBE": 1.93}], "agreement": {"margin": 0.03, "all methods": {"on_each_member's_sign": {"agree": 5, "disagree": 0}, "on_each_pair's_order": {"agree": 4, "disagree": 0, "too_close_to_tell": 6}}, "PBEsol against r²SCAN": {"on_each_member's_sign": {"agree": 5, "disagree": 0}, "on_each_pair's_order": {"agree": 4, "disagree": 0, "too_close_to_tell": 6}, "mean_difference": 0.152, "mean_absolute_difference_as_percent_of_the_mean_size": 6.7, "mean_absolute_difference_in_changes_between_members_as_percent_of_their_mean_size": 12.5}, "RPBE against r²SCAN": {"on_each_member's_sign": {"agree": 5, "disagree": 0}, "on_each_pair's_order": {"agree": 4, "disagree": 0, "too_close_to_tell": 6}, "mean_difference": -0.348, "mean_absolute_difference_as_percent_of_the_mean_size": 15.3, "mean_absolute_difference_in_changes_between_members_as_percent_of_their_mean_size": 12.5}}}]}